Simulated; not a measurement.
{"reaction": "Hf(N(CH3)2)3Cp + SiH3NHSiH3 → Hf(N(SiH3)2)(N(CH3)2)3 + CpH", "site": "SiH3NHSiH3 stands for an imide bridge. The surface is silicon nitride.", "what": "Exchange. It breaks Hf–C and H–N, and makes Hf–N and H–C.", "abbreviations": {"CpH": "cyclopentadiene, C5H6", "Cp": "cyclopentadienyl, C5H5"}, "about": "In area-selective deposition, unwanted growth often starts at a few sites or flaws of the surface that should stay bare. This is one first reaction at such a site, of a precursor, a fragment of one, an inhibitor, a co-reactant or a by-product. The second reactant is a small molecule that stands for one site of a surface, and its other groups only cap the bonds that would go on into the solid. It's free in the gas, so it lacks the solid's stiffness, crowding and neighbouring sites, and a cap that bends round and binds can set a value or a trend. Each molecule is taken as a monomer, though some dimerise, as many of Al's do. The entropies and rates are those of two free molecules, so they don't give a chance of sticking to a surface. The reaction was listed by rule, so the same pair may react faster in another way, and its molecules may never have been made. A complex may be held by a cap, and needn't be the lowest. Formulas show which atoms were joined at the start, and no multiple bonds.", "method": {"program": "PySCF 2.15.1, in Gaussian basis sets with density fitting. Elements beyond Kr have scalar-relativistic core potentials, and lighter ones no relativity.", "search": "The learned potential OrbMol-v2 searched each molecule's shapes, conformers and spins. It sought the path from random guesses with the bonds half made, and by drawing the free molecules together, and followed each saddle down on both sides. Isomers of one complex are taken to interconvert freely.", "structures": "The lowest few forms of each molecule and the lowest path's saddles were relaxed in ωB97X-D3(BJ), in def2-TZVP with def2-SVP on C and H. So were that path's intermediates, and the reactants' complex and the deepest one where the potential binds them by over 34 kJ/mol, in one whole spin. That functional also gave the harmonic vibrations (by finite differences), the dipoles, the Mayer bond orders and the Hirshfeld charges, whose free atoms are spherical, spin-restricted Hartree–Fock ones.", "energies": "Single points on those structures in def2-TZVPD, with no counterpoise correction. ωB97M-V is the main method, and each molecule has the spin that is lowest in it. Open shells are unrestricted, and so is a singlet saddle, pair's complex or molecule with a partly filled d shell, where ωB97X-D3(BJ) finds that lower. Those states were tested for stability only in that functional, from which the others start. The d⁰ molecules of Cr, Ru and Os were tested too, unless a doubt says otherwise, but are taken as open shells only where all four functionals prefer that by 8 kJ/mol or more, since exact exchange favours it. Other singlet molecules are restricted and untested. r²SCAN has no exact exchange, and usually puts barriers too low. Spin–orbit coupling is left out, but for the levels of free O, OH and halogen atoms, which are from separate first-order PBE0 runs in our DFT code.", "thermal_terms": "Ideal gases at 1 bar, of rigid rotors with unscaled harmonic vibrations, each in one conformer. The entropy of modes under about 100 cm⁻¹ is damped by Grimme's formula. All the methods share these terms.", "rates": "Transition-state theory from the free reactants over each saddle, with Eckart's tunnelling. That is in series with their meeting, as hard spheres 5 Å across, and with the products' parting, by detailed balance with such a meeting (or for a single product, with its falling apart at kT/h). They're forward rates, in the limit of high pressure, with any complex in a steady state. An error of 10 kJ/mol changes one eightfold at 300 °C. The shared entropies' error can be tenfold too, and isn't in the spread."}, "known_errors": ["Against measurements on small molecules, ωB97M-V missed three of our five marks. Its reaction enthalpies are off by 7 kJ/mol on average (8%) in 27 cases with no transition metal, which passed, and by 20 (24%) in 14 with one, which missed. Its 16 rates of abstraction are off threefold on average, which passed. Its 12 other rates are off twentyfold, and their changes between like cases by 106%, which missed. The worst are its only two of transition metals: Ti(NMe2)4 with NH3 is ten million times too slow, for no known reason, and Fe(CO)4 with H2, which changes spin, 20,000 times too fast. Its 20 activation energies are off by 7 kJ/mol (42%), which missed. In that order CCSD(T), which lacks that Ti case, is off by 6%, 16%, elevenfold, eightfold and 21%. Four more cases have no calculated rate. Nearly all the rates are of silanes and germanes, and none is of Mo, W, Ru, Rh or Ir, nor of an exchange between centres, a silylation, an addition to an oxo or a transfer of O.", "In 47 random cases with a rate, most of them small, a separate search from other random starts gave one over ten times higher in 1 (2%), by 300,000 times, and over ten times lower in 2.", "DFT refines only the potential's lowest saddle for a stage, unless that fails. ", "No site's model was checked against a measurement on a surface. So a small difference between two sites may be chance."], "molecules": {"Hf(N(CH3)2)3Cp": {"spin": "singlet", "reacting_bonds": ["Hf–C 2.51 Å, order 0.35; summed over that group's 5 donor atoms, 1.60"], "charges_e": ["Hf +0.63"], "dipole_D": 0.23, "symmetry_number": 1}, "SiH3NHSiH3": {"spin": "singlet", "reacting_bonds": ["H–N 1.01 Å, order 0.91"], "dipole_D": 0.92, "symmetry_number": 2}, "Hf(N(SiH3)2)(N(CH3)2)3": {"spin": "singlet", "reacting_bonds": ["Hf–N 2.09 Å, order 0.88"], "charges_e": ["Hf +0.72"], "dipole_D": 2.37, "symmetry_number": 1}, "CpH": {"spin": "singlet", "reacting_bonds": ["H–C 1.11 Å, order 0.92"], "dipole_D": 0.49, "symmetry_number": 2}}, "reaction_enthalpy_at_298_K_kJ_mol": {"ωB97M-V": 51.9, "PW6B95-D3(BJ)": 53.4, "PBE0-D3(BJ)": 45.5, "r²SCAN-D4": 45.9, "range": "7.9 kJ/mol, 16% of their mean size", "signs": "agree"}, "of_which_zero_point_kJ_mol": -2.3, "reaction_entropy_at_298_K_J_mol_K": 8.8, "ωB97M-V_reaction_free_energy_at_1_bar_kJ_mol": {"100 °C": 48.8, "200 °C": 48.2, "300 °C": 47.7, "400 °C": 47.3}, "paths": [{"whole_spin": "singlet", "tries": 200, "path": "The lowest found. A lower one may exist.", "stages": [{"saddle_between": "the reactants' complex and the products' complex, by descents on the potential, whose saddle is like this one", "imaginary_mode_cm-1": "1236i", "enthalpy_over_the_free_reactants_at_298_K_kJ_mol": {"ωB97M-V": 100.1, "PW6B95-D3(BJ)": 92.2, "PBE0-D3(BJ)": 84.0, "r²SCAN-D4": 81.2, "range": "18.9 kJ/mol, 21% of their mean size", "signs": "agree"}, "of_which_zero_point_kJ_mol": -4.9, "entropy_at_298_K_J_mol_K": -213.6, "parting": ["Hf–C 2.78 Å, order 0.28; summed over that group's 5 donor atoms, 0.64", "H–N 1.40 Å, order 0.27"], "forming": ["Hf–N 2.22 Å, order 0.57", "H–C 1.34 Å, order 0.57"], "other_bonds_between_the_two": ["Hf–Si 3.04 Å, order 0.16"], "charge_on_the_first_reactants_atoms_e": 0.08, "structure_Å": "Hf 0.00 0.00 0.00; C 2.96 0.08 -1.11; H 3.22 -0.15 -2.16; H 2.73 1.16 -1.05; H 3.86 -0.11 -0.50; N 1.83 -0.69 -0.64; C 2.11 -2.12 -0.67; H 2.26 -2.49 -1.70; H 3.02 -2.36 -0.09; H 1.28 -2.69 -0.22; C -1.18 -1.70 2.38; H -1.03 -2.80 2.47; H -1.36 -1.32 3.41; H -2.10 -1.55 1.81; N -0.05 -1.06 1.76; C 1.17 -1.33 2.50; H 1.12 -0.92 3.53; H 2.04 -0.87 2.00; H 1.37 -2.41 2.58; C 1.31 2.19 1.61; H 0.86 3.06 2.13; H 2.38 2.41 1.46; H 1.23 1.33 2.29; N 0.64 1.92 0.35; C 0.71 3.06 -0.53; H 0.22 2.86 -1.50; H 0.21 3.95 -0.09; H 1.76 3.35 -0.75; C -2.91 1.32 -1.78; H -2.87 1.83 -2.74; C -2.36 1.76 -0.59; H -1.85 2.71 -0.43; C -2.63 0.78 0.44; H -2.37 0.88 1.49; C -3.37 -0.25 -0.13; H -3.74 -1.15 0.37; C -3.47 0.00 -1.55; H -4.18 -0.50 -2.22; Si -0.08 -0.39 -3.01; H -0.99 -0.11 -4.16; H 1.04 -1.24 -3.49; H 0.43 0.92 -2.54; N -0.97 -1.07 -1.69; H -2.28 -0.57 -1.73; Si -1.26 -2.77 -1.57; H -1.10 -3.23 -0.17; H -0.34 -3.54 -2.44; H -2.66 -3.07 -1.98"}], "lowest_complexes_found": [{"what": "the reactants' complex", "enthalpy_over_the_free_reactants_at_298_K_kJ_mol": {"ωB97M-V": -34.2, "PW6B95-D3(BJ)": -34.4, "PBE0-D3(BJ)": -34.9, "r²SCAN-D4": -30.7, "range": "4.2 kJ/mol, 13% of their mean size", "signs": "agree"}, "entropy_at_298_K_J_mol_K": -187.2, "parting": ["Hf–C 2.50 Å, order 0.35; summed over that group's 5 donor atoms, 1.69", "H–N 1.02 Å, order 0.82"], "forming": ["Hf–N 3.89 Å, order 0.04", "H–C 3.06 Å, order 0.00"], "charge_on_the_first_reactants_atoms_e": 0.1}]}], "rates": {"°C": [100, 200, 300, 400], "log10_rate_constant_cm3_per_molecule_and_s": {"ωB97M-V": [-31.0, -28.0, -25.9, -24.4], "PW6B95-D3(BJ)": [-30.0, -27.1, -25.2, -23.8], "PBE0-D3(BJ)": [-28.8, -26.2, -24.5, -23.2], "r²SCAN-D4": [-28.4, -25.9, -24.2, -23.0], "range": [2.6, 2.1, 1.7, 1.4]}, "ωB97M-V_log10_chance_per_collision": [-21.5, -18.5, -16.5, -15.0], "ωB97M-V_limited_at_300_°C_by": "a saddle", "ωB97M-V_tunnelling_factor_at_the_highest_saddle": [3.0, 1.9, 1.5, 1.4]}, "run_times": ["search over shapes, conformers and spins, with the learned potential OrbMol-v2, 2 runs (37 to 38 atoms): 149 to 230 s each on 16 vCPUs (AMD EPYC).", "ωB97X-D3(BJ) relaxations and vibrations, and single points in four functionals, in PySCF (38 atoms): 7,710 s on 16 vCPUs (AMD EPYC).", "search over shapes, conformers and spins, with the learned potential OrbMol-v2, 2 runs (10 to 11 atoms): 15 to 20 s each on 4 vCPUs (AMD EPYC).", "ωB97X-D3(BJ) relaxations and vibrations, and single points in four functionals, in PySCF, 2 runs (10 to 11 atoms): 154 s each on 4 vCPUs (AMD EPYC, Intel Xeon).", "ωB97X-D3(BJ) relaxations and vibrations, and single points in four functionals, in PySCF (37 atoms): 4,556 s on 32 vCPUs (AMD EPYC).", "search for a reaction's path, with the learned potential OrbMol-v2 (48 atoms): 4,345 s on 16 vCPUs (AMD EPYC).", "ωB97X-D3(BJ) saddle search and vibrations, and single points in four functionals, in PySCF (48 atoms): 15,889 s on 32 vCPUs (AMD EPYC).", "ωB97X-D3(BJ) relaxation of a complex, its vibrations, and single points in four functionals, in PySCF (48 atoms): 12,695 s on 32 vCPUs (AMD EPYC).", "search for a reaction's path, with the learned potential OrbMol-v2 (48 atoms): 3,237 s on 32 vCPUs (AMD EPYC)."]}